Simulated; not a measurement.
{"material": "Cmcm ScGe₂(021) on I4/mmm Bi₂O₂Se(103)", "family": "metals on semiconductors and insulators", "design": {"substrate": "Bi2O2Se", "film": "ScGe2", "fit": 1}, "method": "One abrupt interface between two stoichiometric slabs in vacuum, at 0 K, with the film strained to the substrate. Indices are on the axes of each space group's standard setting. Each crystal was relaxed beforehand in r²SCAN+rVV10 in VASP. The learned potential PET-MAD ranked its faces and endings, and with D3 chose the arrangement, and but for magnetic metals and some other magnets set the film's thinning and inner displacements and each slab's far face, which DFT holds as they are. r²SCAN+rVV10 in our DFT code (PAW, 480 eV, dipole correction) relaxed up to 6 Å on each side of the interface, and the same atoms of each slab alone, for up to three pairs of endings. The values are those of the pair with the highest work of separation less the cost of its two cuts, which is the potential's less what the bare slabs gain in DFT. Band edges are those of the unstrained bulk crystals in HSE06, plus any spin–orbit shift, lined up by the atoms' potentials in each slab's middle, and followed to the interface along any field there. The spin–orbit shifts of Bi₂O₂Se are HSE06's own, on that build. They're how far the whole zone's edges move, against the mean potential, when the coupling is turned on.", "check_against_measurements": {"summary": "The barriers were compared with published measurements on 249 pairs, whatever face was measured and with a pair's two barriers related by its measured gap, and were 0.45 eV off for electrons and 0.53 for holes (root mean square), with the largest misses on wide gaps. Their differences between two substrates under one metal beat predicting none, though for electrons only narrowly without the gaps of over 5 eV, but those between two metals on one substrate didn't: they were 0.44 eV off against 0.38, though 70% of those measured at 0.2 eV or more had the right sign. The works were compared with those of 62 pairs, mostly from liquid drops on ceramics or glass and then raised by 28% (the median by which the solid metals' calculated surface energies exceed their liquids' measured surface tensions), and were 0.76 J/m² too high on average, most of all on nitrides, SiC and diamond, and their differences were worse than predicting none (1.04 against 0.54 J/m²). The dipole is unchecked. Where two metals' barriers were calculated to differ by 0.65 eV or more, the measured difference was typically a third of that, so a ranking of metals is the calculation's, and may not hold in real contacts. The 25 electron barriers that were calculated at 0.6 eV or less, with 1.5 eV or more for holes, were 0.5 eV too low on average. About a fifth of the library was added after this comparison: most of its magnets, ordered alloys and semimetals, every crystal of over 24 atoms, and those with Pr, Nd or a noble gas. Eleven electron barriers with those metals, seven of them Cr's, were then 0.77 eV off, or 0.43 without Cr on BN, which was 2.2 eV too low. Three more were stopped unfinished.", "properties": {"electron barrier": {"bar": "missed, with an error in a change of substrate of 0.63 eV, against a bar of 0.40 and 1.31 for predicting no change", "least_change_taken_as_resolved": "0.65 eV"}, "hole barrier": {"bar": "missed, with an error in a change of substrate of 0.80 eV, against a bar of 0.40 and 1.71 for predicting no change", "least_change_taken_as_resolved": "0.8 eV"}}, "failed": {"a barrier's change between two metals on one substrate": "an error of 0.44 eV, against a bar of 0.40 and 0.38 for predicting no change", "work of separation": "an error in a change of 1.04 J/m², against a bar of 0.45 and 0.54 for predicting no change"}}, "known_limit": "Against measurements of liquid metals on crystals with a gap, this method's works of separation did worse than predicting no change. They are those of ideal, clean faces, and can be many times the measured ones, above all on diamond, SiC and nitrides. Our DFT code often warns that a k-mesh, which is shifted off Γ, lacks the crystal's symmetry. For 107 bulk crystals with that warning, the HSE06 gaps were within 0.1 eV of VASP's. Its effect on the slabs is untested.", "warnings": ["Nothing tests how far the two crystals would react in time, or whether this interface could be grown. Other faces, endings or oxygen contents can give very different values."], "caution": "Some of these results are doubtful; see the notes after them.", "substrate": {"formula": "Bi2O2Se", "space_group": "I4/mmm", "lattice_lengths_A": [3.884, 3.884, 12.224], "face": "(103)", "cells_in_the_ending": 1, "outer_planes_before_relaxing": "O, BiSe at 0.6 Å, Bi at 0.9 Å, O at 1.4 Å", "on_the_relaxed_bare_face": "each element's outermost atom lies at a depth of 0.0 Å for O, 0.6 Å for Bi and 0.8 Å for Se", "hse06_gap_eV": 0.86, "r2scan_rvv10_gap_without_spin_orbit_coupling_eV": 0.85, "spin_orbit_coupling_included": true, "bare_ionisation_energy_eV": 5.48, "bare_electron_affinity_eV": 4.62}, "film": {"formula": "ScGe2", "space_group": "Cmcm", "lattice_lengths_A": [3.868, 14.955, 3.777], "face": "(021)", "cells_in_the_ending": 1, "outer_planes_before_relaxing": "Ge, Ge at 0.4 Å, Sc at 1.1 Å, Sc at 1.4 Å", "on_the_relaxed_bare_face": "each element's outermost atom lies at a depth of 0.0 Å for Ge and 1.0 Å for Sc", "note": "The lattice lengths are the unstrained crystal's, and the bare levels the strained film's.", "bare_work_function_eV": 4.63}, "fit": "1 cell of ScGe₂(021) on 1 of Bi₂O₂Se(103), with [100] along [010], in 32.8 Å² and 64 atoms; the film is strained by +0.8% and +0.4% in the plane and −0.1% along its normal", "values": {"electron_barrier_eV": null, "hole_barrier_eV": null, "work_of_separation_J_per_m2": 1.29, "shortest_distance_across_A": 1.93, "interface_dipole_eV": null}, "standard_errors": {"electron_barrier_eV": null, "hole_barrier_eV": null, "interface_dipole_eV": null}, "definitions": {"electron_barrier_eV": "The substrate's conduction edge less the Fermi level.", "hole_barrier_eV": "The Fermi level less the substrate's valence edge.", "work_of_separation_J_per_m2": "The energy to part the interface into two relaxed slabs, with the film still strained.", "shortest_distance_across_A": "The shortest distance between an atom of the substrate and one of the film.", "interface_dipole_eV": "How far joining raises the film's levels against the substrate's, from where a common vacuum level puts them.", "standard_errors": "Rough allowances for tied endings, a field in a slab, charge in r²SCAN's bands or a semimetal's gap on the k-mesh. They aren't statistical, and leave out the method's own error."}, "search": ["the learned potential PET-MAD, with D3's dispersion, relaxed 32 placings, and has a work of separation of 1.39 J/m² for this one", "Bi₂O₂Se ends, before relaxing and in one cell of its face, in O, BiSe at 0.6 Å, Bi at 0.9 Å, O at 1.4 Å", "ScGe₂ ends, before relaxing and in one cell of its face, in Ge, Ge at 0.4 Å, Sc at 1.1 Å, Sc at 1.4 Å"], "other_endings": [], "bonding": "shortest distance across 1.93 Å (Ge–O, the film's atom first); contacts within 1.17 times their covalent radii and 0.7 Å of both atoms' shortest: Ge–O 3.0 per nm² at 1.93 Å, Sc–O 6.1 per nm² at 2.22–2.28 Å", "structure": {"cell_A": [[3.884, 0.0, 0.0], [-1.942, 8.444, 0.0], [0.0, 0.0, 50.4]], "symbols": "O Bi Se Bi O O Bi Se Bi O O Bi Se Bi O O Bi Se Bi O O Bi Se Bi O O Bi Se Bi O O Bi Se Bi O O Bi Se Bi O Ge Ge Sc Sc Ge Ge Ge Ge Sc Sc Ge Ge Ge Ge Sc Sc Ge Ge Ge Ge Sc Sc Ge Ge", "substrate_atoms": 40, "positions_from_the_learned_potential_A": [[1.91, 6.69, 7.63], [1.92, 4.45, 8.15], [-0.01, 1.99, 8.42], [-0.08, 7.52, 8.46], [-0.02, 5.38, 8.96], [1.93, 4.14, 10.35], [1.94, 1.85, 10.75], [1.97, 7.63, 10.98], [-0.01, 4.98, 11.3], [-0.01, 2.8, 11.77], [1.94, 1.41, 13.13], [-0.0, 7.6, 13.67], [1.94, 4.96, 13.84], [-0.0, 2.32, 14.0], [-0.0, 0.07, 14.54], [-0.0, 7.17, 15.95], [-0.0, 4.92, 16.48], [1.94, 2.28, 16.65], [1.94, 8.08, 16.82], [1.94, 5.83, 17.35], [-0.0, 4.49, 18.76], [-0.0, 2.24, 19.29], [-0.0, 8.04, 19.46], [1.94, 5.4, 19.63], [1.94, 3.15, 20.16], [-0.0, 1.81, 21.57], [1.94, 8.0, 22.1], [-0.0, 5.36, 22.27], [1.94, 2.72, 22.44], [1.94, 0.47, 22.98], [1.94, 7.59, 24.39], [1.94, 5.33, 24.9], [0.0, 2.58, 25.03], [1.95, 0.15, 25.18], [-0.01, 6.24, 25.73], [1.99, 4.83, 27.26], [1.49, 2.63, 27.91], [-1.85, 8.26, 28.12], [-0.12, 6.01, 27.96], [-0.52, 4.94, 30.11], [1.52, 6.6, 42.77], [-0.41, 1.98, 42.19], [-0.42, 4.81, 41.67], [-0.42, 8.38, 41.43], [1.53, 2.86, 40.78], [1.53, 6.46, 40.33], [3.47, 0.37, 39.42], [-0.42, 3.74, 38.95], [-0.42, 6.59, 38.3], [1.53, 1.78, 37.98], [1.53, 4.62, 37.32], [1.53, 8.07, 36.93], [-0.42, 1.99, 36.01], [-0.42, 5.44, 35.61], [-0.42, 8.28, 34.94], [1.52, 3.49, 34.62], [1.55, 6.31, 33.96], [3.47, 1.32, 33.58], [-0.42, 3.61, 32.63], [-0.45, 7.23, 32.2], [1.53, 1.62, 31.61], [1.5, 5.19, 31.23], [1.54, 8.12, 30.71], [-0.43, 3.0, 30.0]], "relaxed_positions_A": [[1.91, 6.69, 7.63], [1.92, 4.45, 8.15], [-0.01, 1.99, 8.42], [-0.08, 7.52, 8.46], [-0.02, 5.38, 8.96], [1.93, 4.14, 10.35], [1.94, 1.85, 10.75], [1.97, 7.63, 10.98], [-0.01, 4.98, 11.3], [-0.01, 2.8, 11.77], [1.94, 1.41, 13.13], [0.0, 7.6, 13.67], [1.94, 4.96, 13.84], [0.0, 2.32, 14.0], [0.0, 0.07, 14.54], [0.0, 7.17, 15.95], [0.0, 4.92, 16.48], [1.94, 2.28, 16.65], [1.94, 8.08, 16.82], [1.94, 5.83, 17.35], [0.0, 4.49, 18.76], [0.0, 2.24, 19.29], [0.0, 8.04, 19.46], [1.94, 5.4, 19.63], [1.94, 3.15, 20.16], [0.0, 1.81, 21.57], [1.94, 8.0, 22.1], [0.0, 5.36, 22.27], [1.94, 2.72, 22.44], [1.94, 0.47, 22.98], [1.96, 7.59, 24.39], [1.95, 5.38, 25.0], [0.02, 2.63, 25.02], [1.95, 0.16, 25.2], [0.01, 6.28, 25.8], [1.97, 4.97, 27.35], [1.47, 2.67, 27.89], [-1.75, 8.45, 27.95], [-0.11, 6.12, 28.08], [-0.52, 4.83, 30.08], [1.45, 6.5, 42.8], [-0.49, 1.87, 42.22], [-0.49, 4.71, 41.69], [-0.49, 8.28, 41.46], [1.46, 2.76, 40.81], [1.45, 6.36, 40.36], [3.39, 0.26, 39.44], [-0.49, 3.64, 38.97], [-0.49, 6.48, 38.32], [1.45, 1.67, 38.0], [1.45, 4.52, 37.34], [1.45, 7.97, 36.95], [-0.49, 1.89, 36.03], [-0.49, 5.34, 35.64], [-0.48, 8.22, 34.98], [1.46, 3.41, 34.64], [1.47, 6.27, 33.9], [3.42, 1.27, 33.61], [-0.47, 3.55, 32.65], [-0.53, 7.17, 32.24], [1.5, 1.51, 31.6], [1.46, 5.1, 31.18], [1.44, 7.91, 30.65], [-0.44, 2.9, 30.01]], "largest_force_eV_per_A": 0.071}, "notes_on_the_results": {"warnings": ["The Fermi level has reached r²SCAN's own conduction band, whose carriers hold it back, so the barriers are less sure. The edges are read just behind the relaxed atoms.", "The joined cell has rearranged, moving an atom of O in Bi₂O₂Se by 2.0 Å, and another search could end elsewhere.", "The crystals have begun to react or mix, and the values include that. These atoms have lost at least half of their shortest bonds to their own crystal, and are bonded to the other: 1 Bi of Bi₂O₂Se (from O to Ge) and 1 O of Bi₂O₂Se (from Bi to Ge).", "The comparison with measurements had no search of the whole zone, and took every spin–orbit shift from r²SCAN, so it doesn't test how the edges of Bi₂O₂Se are found here."], "why_null": "Values of electron_barrier_eV, hole_barrier_eV and interface_dipole_eV that aren't known to be sound are left out."}, "run_times": ["structure search with the learned potential PET-MAD and D3 (64 atoms): 213 s on 16 vCPUs (AMD EPYC).", "r²SCAN+rVV10 potentials and edges of a bulk crystal in our DFT code (5 atoms): 5 s on 16 vCPUs (AMD EPYC).", "HSE06 band edges of a bulk crystal in our DFT code (5 atoms): 6 s on 16 vCPUs (AMD EPYC).", "r²SCAN+rVV10 relaxation of a slab in our DFT code, 3 runs (24 to 64 atoms): 36 to 129 s each on 16 vCPUs (AMD EPYC).", "r²SCAN+rVV10 single point of a slab in our DFT code, 3 runs (24 to 64 atoms): 28 to 102 s each on 16 vCPUs (AMD EPYC).", "HSE06 band edges of Bi₂O₂Se, at listed points and over the zone, in our DFT code (5 atoms): 14 s on 16 vCPUs (AMD EPYC).", "HSE06 band edges of Bi₂O₂Se over the zone, without and with spin–orbit coupling, each started from r²SCAN, in our DFT code (5 atoms): 34 s on 16 vCPUs (Intel Xeon)."]}